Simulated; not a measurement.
{"reaction": "RuHF4 + SiH4 → RuH2F3 + SiH3F", "what": "Exchange of ligands in the gas: F on Ru changes places with H on the Si of SiH4.", "about": "One reaction of two uncharged molecules in the gas. The first is a precursor for atomic layer or chemical vapour deposition, a fragment of one or the product of its earlier exchanges, and the other a co-reactant, etchant, by-product or radical that it may meet. Such reactions run where doses overlap, and are only analogues of those on a surface. The reaction was listed by rule, so the same pair may react faster in another way, and its molecules may never have been made. Each is taken as a monomer, though some, such as BH3 and many of Al's, dimerise. Formulas show which atoms are joined, and no multiple bonds.", "method": {"program": "PySCF 2.15.1, in Gaussian basis sets with density fitting. Elements beyond Kr have scalar-relativistic core potentials, and lighter ones no relativity.", "search": "The learned potential OrbMol-v2 searched each molecule's shapes, conformers and spins. It sought the path from random guesses with the bonds half made, and by drawing the free molecules together, and followed each saddle down on both sides. Isomers of one complex are taken to interconvert freely.", "structures": "The lowest few forms of each molecule and the lowest path's saddles were relaxed in ωB97X-D3(BJ), in def2-TZVP with def2-SVP on C and H. So were that path's intermediates, and the reactants' complex and the deepest one where the potential binds them by over 34 kJ/mol, in one whole spin. That functional also gave the harmonic vibrations (by finite differences), the dipoles, the Mayer bond orders and the Hirshfeld charges, whose free atoms are spherical, spin-restricted Hartree–Fock ones. A structure that is marked as repeated is ωB97X-V's instead, as are its vibrations.", "energies": "Single points on those structures in def2-TZVPD, with no counterpoise correction. ωB97M-V is the main method, and each molecule has the spin that is lowest in it. Open shells are unrestricted, and so is a singlet saddle, pair's complex or molecule with a partly filled d shell, where ωB97X-D3(BJ) finds that lower. Those states were tested for stability only in that functional, from which the others start. The d⁰ molecules of Cr, Ru and Os were tested too, unless a doubt says otherwise, but are taken as open shells only where all four functionals prefer that by 8 kJ/mol or more, since exact exchange favours it. Other singlet molecules are restricted and untested. r²SCAN has no exact exchange, and usually puts barriers too low. Spin–orbit coupling is left out, but for the levels of free O, OH and halogen atoms, which are from separate first-order PBE0 runs in our DFT code.", "CCSD(T)": "On restricted Hartree–Fock orbitals with a frozen core, in def2-TZVPP, plus MP2's change on going to def2-QZVPP. It isn't extrapolated to a complete basis. Transition metals' outer s and p shells, and the d shells of Ga to Br and In to I, are correlated in these valence bases with no counterpoise correction, which overbinds their saddles and complexes (by up to 26 kJ/mol, or 39%, in a few tests in MP2).", "thermal_terms": "Ideal gases at 1 bar, of rigid rotors with unscaled harmonic vibrations, each in one conformer. The entropy of modes under about 100 cm⁻¹ is damped by Grimme's formula. All the methods share these terms.", "rates": "Transition-state theory from the free reactants over each saddle, with Eckart's tunnelling. That is in series with their meeting, as hard spheres 5 Å across, and with the products' parting, by detailed balance with such a meeting (or for a single product, with its falling apart at kT/h). They're forward rates, in the limit of high pressure, with any complex in a steady state. An error of 10 kJ/mol changes one eightfold at 300 °C. The shared entropies' error can be tenfold too, and isn't in the spread."}, "known_errors": ["Against measurements on small molecules, ωB97M-V missed three of our five marks. Its reaction enthalpies are off by 7 kJ/mol on average (8%) in 27 cases with no transition metal, which passed, and by 20 (24%) in 14 with one, which missed. Its 16 rates of abstraction are off threefold on average, which passed. Its 12 other rates are off twentyfold, and their changes between like cases by 106%, which missed. The worst are its only two of transition metals: Ti(NMe2)4 with NH3 is ten million times too slow, for no known reason, and Fe(CO)4 with H2, which changes spin, 20,000 times too fast. Its 20 activation energies are off by 7 kJ/mol (42%), which missed. In that order CCSD(T), which lacks that Ti case, is off by 6%, 16%, elevenfold, eightfold and 21%. Four more cases have no calculated rate. Nearly all the rates are of silanes and germanes, and none is of Mo, W, Ru, Rh or Ir, nor of an exchange between centres, a silylation, an addition to an oxo or a transfer of O.", "In 47 random cases with a rate, most of them small, a separate search from other random starts gave one over ten times higher in 1 (2%), by 300,000 times, and over ten times lower in 2.", "DFT refines only the potential's lowest saddle for a stage, unless that fails. "], "caution": "Some of these results are doubtful; see the notes after them.", "molecules": {"RuHF4": {"spin": "quartet", "reacting_bonds": ["Ru–F 1.83 Å, order 0.88"], "charges_e": ["Ru +0.88"], "dipole_D": 0.58, "symmetry_number": 4}, "SiH4": {"spin": "singlet", "reacting_bonds": ["Si–H 1.48 Å, order 0.96"], "charges_e": ["Si +0.29"], "dipole_D": 0.0, "symmetry_number": 12}, "RuH2F3": {"spin": "doublet", "reacting_bonds": ["Ru–H 1.53 Å, order 0.94"], "charges_e": ["Ru +0.71"], "dipole_D": 0.96, "symmetry_number": 1}, "SiH3F": {"spin": "singlet", "reacting_bonds": ["Si–F 1.61 Å, order 1.06"], "charges_e": ["Si +0.43"], "dipole_D": 1.32, "symmetry_number": 3}}, "reaction_enthalpy_at_298_K_kJ_mol": {"ωB97M-V": -38.3, "PW6B95-D3(BJ)": -30.9, "PBE0-D3(BJ)": -17.2, "r²SCAN-D4": 11.6, "CCSD(T)": -36.0, "range": "49.9 kJ/mol, 186% of their mean size", "signs": "differ"}, "of_which_zero_point_kJ_mol": 5.7, "reaction_entropy_at_298_K_J_mol_K": 22.9, "ωB97M-V_reaction_free_energy_at_1_bar_kJ_mol": {"100 °C": -46.8, "200 °C": -48.9, "300 °C": -51.0, "400 °C": -52.9}, "paths": [{"whole_spin": "doublet", "tries": 192, "path": "The lowest found. A lower one may exist.", "stages": [{"saddle_between": "the reactants' complex and the products' complex, by descents in DFT", "imaginary_mode_cm-1": "581i", "enthalpy_over_the_free_reactants_at_298_K_kJ_mol": {"ωB97M-V": 97.9, "PW6B95-D3(BJ)": 89.9, "PBE0-D3(BJ)": 97.2, "r²SCAN-D4": 100.3, "range": "10.4 kJ/mol, 11% of their mean size", "signs": "agree"}, "of_which_zero_point_kJ_mol": 4.4, "entropy_at_298_K_J_mol_K": -133.5, "parting": ["Ru–F 1.97 Å, order 0.52", "Si–H 1.62 Å, order 0.49"], "forming": ["Ru–H 1.79 Å, order 0.46", "Si–F 2.08 Å, order 0.33"], "other_bonds_between_the_two": ["Ru–Si 2.92 Å, order 0.24"], "charge_on_the_first_reactants_atoms_e": -0.1, "spin_on_them": 0.94}]}, {"whole_spin": "quartet", "tries": 240, "path": "The lowest found. A lower one may exist.", "stages": [{"saddle_between": "the reactants' complex and the products' complex, by descents in DFT", "imaginary_mode_cm-1": "221i", "enthalpy_over_the_free_reactants_at_298_K_kJ_mol": {"ωB97M-V": 41.3, "PW6B95-D3(BJ)": 36.1, "PBE0-D3(BJ)": 38.9, "r²SCAN-D4": 34.7, "CCSD(T)": 47.5, "range": "12.8 kJ/mol, 32% of their mean size", "signs": "agree"}, "of_which_zero_point_kJ_mol": 4.6, "entropy_at_298_K_J_mol_K": -131.6, "parting": ["Ru–F 2.05 Å, order 0.40", "Si–H 1.70 Å, order 0.44"], "forming": ["Ru–H 1.82 Å, order 0.49", "Si–F 1.85 Å, order 0.53"], "other_bonds_between_the_two": ["Ru–Si 2.97 Å, order 0.20"], "charge_on_the_first_reactants_atoms_e": -0.06, "spin_on_them": 2.76, "structure_Å": "Ru 0.00 0.00 0.00; F 0.73 1.32 -1.38; F -1.64 0.15 -0.80; F -0.66 -1.14 1.25; F 1.69 -0.13 0.70; H -0.23 1.34 0.78; Si 1.23 0.13 -2.70; H 2.62 0.60 -2.59; H 0.59 -0.87 -1.48; H 1.37 -1.25 -3.28; H 0.31 0.81 -3.64"}]}], "rates": {"whole_spin": "quartet", "°C": [100, 200, 300, 400], "log10_rate_constant_cm3_per_molecule_and_s": {"ωB97M-V": [-19.1, -17.8, -16.9, -16.2], "PW6B95-D3(BJ)": [-18.4, -17.2, -16.4, -15.8], "PBE0-D3(BJ)": [-18.8, -17.5, -16.7, -16.1], "r²SCAN-D4": [-18.2, -17.1, -16.3, -15.7], "CCSD(T)": [-20.0, -18.5, -17.5, -16.7], "range": [1.8, 1.4, 1.2, 1.0]}, "ωB97M-V_log10_chance_per_collision": [-9.7, -8.5, -7.6, -7.0], "ωB97M-V_limited_at_300_°C_by": "a saddle", "ωB97M-V_tunnelling_factor_at_the_highest_saddle": [1.0, 1.0, 1.0, 1.0]}, "doubts": ["Some of these results are doubtful; see the notes after them."], "notes_on_the_results": {"caution": ["No quartet minimum was found for RuH2F3. In ωB97X-D3(BJ) every such start rearranged, the best to a form at least 186 kJ/mol lower, in which a new F–H bond has formed and a ligand has left the Ru. So the values below are for a high-lying doublet, and not for what the pair would really form."], "doubts": ["In ωB97X-D3(BJ) RuH2F3 has a quartet form at least 186 kJ/mol lower, in which a new F–H bond has formed and a ligand has left the Ru, so it may not last.", "The doublet saddle mixes spins (⟨S²⟩ is 1.48 in ωB97M-V, for 0.75), so one determinant describes it poorly, and nothing was projected out.", "The rate is the quartet path's, which the products in their lowest spins can reach only by a change of spin. That crossing wasn't calculated, and can make it far slower, unless they can first form in that spin at little cost."]}, "run_times": ["search over shapes, conformers and spins, with the learned potential OrbMol-v2, 4 runs (5 to 6 atoms): 13 to 28 s each on 4 vCPUs (AMD EPYC, Intel Xeon).", "ωB97X-D3(BJ) relaxations and vibrations, and single points in four functionals, in PySCF, 2 runs (6 atoms): 1,166 to 3,064 s each on 16 vCPUs (AMD EPYC).", "ωB97X-D3(BJ) relaxations and vibrations, and single points in four functionals, in PySCF, 2 runs (5 atoms): 24 to 30 s each on 4 vCPUs (AMD EPYC).", "search for a reaction's path, with the learned potential OrbMol-v2, 4 runs (11 atoms): 237 to 402 s each on 16 vCPUs (AMD EPYC, Intel Xeon).", "ωB97X-D3(BJ) saddle search and vibrations, and single points in four functionals, in PySCF, 2 runs (11 atoms): 2,261 to 3,405 s each on 8 vCPUs (AMD EPYC, Intel Xeon).", "ωB97X-D3(BJ) relaxation of a complex, its vibrations, and single points in four functionals, in PySCF (11 atoms): 1,065 s on 8 vCPUs (AMD EPYC).", "ωB97X-V relaxation of a complex, its vibrations, and single points in four functionals, in PySCF (11 atoms): 986 s on 32 vCPUs (AMD EPYC).", "CCSD(T) in a triple-zeta basis, and MP2 in that and a quadruple-zeta one, in PySCF (11 atoms): 6,451 s on 32 vCPUs (AMD EPYC).", "CCSD(T) in a triple-zeta basis, and MP2 in that and a quadruple-zeta one, in PySCF (6 atoms): 1,188 s on 16 vCPUs (Intel Xeon).", "CCSD(T) in a triple-zeta basis, and MP2 in that and a quadruple-zeta one, in PySCF, 2 runs (5 atoms): 18 to 38 s each on 4 vCPUs (AMD EPYC).", "CCSD(T) in a triple-zeta basis, and MP2 in that and a quadruple-zeta one, in PySCF (6 atoms): 1,291 s on 8 vCPUs (AMD EPYC)."]}